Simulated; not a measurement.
{"material": "amorphous Si₆₉La₁₃Y₁₂Sc₆ oxide", "family": "silicate, aluminate and oxynitride glasses", "design": {"Al": 0, "Mg": 0, "Sr": 0, "La": 13, "Y": 12, "Sc": 6, "Ta": 0, "Ti": 0, "nitrogen": 0}, "nominal_atomic_percent": {"Si": 24.25, "La": 4.57, "Y": 4.22, "Sc": 2.11, "O": 64.85}, "method": "One small cell of this glass, which a learned potential quenched from the melt. r²SCAN in the DFT code relaxed the atoms without spin, in a cell whose volume the potential had set, and HSE06 was run on the result. A gap lies between a cell's highest filled and lowest empty levels at Γ, so tail and defect states count. The formation energy is from the elements' crystals and O₂ and N₂ molecules, with no correction. The quench is many orders of magnitude faster than any real melt's, and the glass has no hydrogen or pores, so a deposited film may be denser or lighter. This composition may crystallise or unmix when it is really melted.", "check_against_measurements": "None of these values has been checked against measurements.", "atoms_in_the_cell": {"La": 3, "O": 50, "Sc": 2, "Si": 19, "Y": 3}, "shows_crystalline_order": false, "formation_energy_ev_per_atom": -3.133, "r2scan_gap_ev": 4.286, "hse06_gap_ev": 5.373, "relaxation": {"converged": true, "steps": 8, "energy_change_ev": -0.143, "largest_force_left_ev_per_angstrom": 0.06}, "structure_from_the_learned_potential": {"cubic_cell_side_angstrom": 10.373, "positions_angstrom": {"La": [[1.497, 4.931, 8.797], [3.916, 9.412, 1.936], [9.472, 5.934, 4.149]], "O": [[1.734, 8.243, 1.969], [9.92, 6.787, 6.39], [3.865, 0.319, 10.086], [2.756, 0.521, 3.253], [0.215, 8.945, 7.838], [8.721, 3.487, 4.031], [1.953, 4.641, 0.725], [3.079, 3.007, 4.254], [0.027, 9.051, 5.167], [1.082, 5.17, 3.067], [6.936, 2.431, 5.663], [2.228, 5.164, 5.716], [3.654, 2.254, 1.551], [3.224, 7.002, 4.013], [5.959, 9.308, 2.861], [7.089, 4.332, 0.236], [1.981, 2.843, 6.781], [7.507, 1.929, 1.412], [9.776, 3.982, 1.31], [0.447, 6.841, 9.425], [5.675, 8.989, 5.437], [5.032, 5.287, 1.874], [4.331, 7.437, 0.696], [7.657, 5.71, 2.536], [7.067, 0.191, 6.941], [2.007, 7.727, 6.303], [2.597, 0.47, 7.788], [9.834, 9.767, 2.694], [6.091, 4.202, 4.008], [5.914, 6.855, 3.927], [4.834, 9.408, 7.939], [8.597, 0.601, 4.676], [8.15, 2.251, 9.304], [1.21, 2.582, 2.432], [3.761, 5.383, 8.822], [0.509, 2.091, 8.783], [2.959, 2.593, 9.277], [9.558, 4.275, 8.315], [8.042, 8.375, 4.237], [4.316, 6.51, 6.47], [9.679, 7.231, 1.908], [9.148, 1.891, 6.915], [7.125, 7.995, 7.396], [4.327, 3.906, 6.561], [6.122, 5.276, 8.108], [7.492, 6.735, 9.945], [0.128, 9.215, 0.167], [7.847, 5.076, 5.787], [2.433, 8.684, 9.201], [5.534, 2.346, 10.002]], "Sc": [[8.614, 5.739, 0.786], [5.613, 5.961, 10.206]], "Si": [[2.732, 2.064, 2.939], [0.912, 4.134, 1.855], [4.668, 5.257, 7.464], [7.916, 1.243, 6.099], [9.205, 9.515, 4.207], [7.078, 2.735, 0.093], [9.372, 2.661, 8.34], [2.988, 6.663, 5.541], [6.359, 8.392, 4.096], [0.798, 8.417, 9.275], [4.029, 1.967, 10.36], [6.125, 5.505, 3.036], [2.945, 3.678, 5.729], [3.485, 9.811, 8.697], [0.179, 8.57, 1.685], [0.437, 8.122, 6.45], [7.376, 3.806, 4.926], [1.987, 1.906, 8.121], [6.174, 9.181, 6.981]], "Y": [[8.096, 6.167, 7.755], [9.194, 1.999, 2.583], [2.967, 6.281, 2.002]]}}, "structure_relaxed_by_dft": {"cubic_cell_side_angstrom": 10.373, "positions_angstrom": {"La": [[1.47, 4.998, 8.766], [3.965, 9.418, 1.894], [9.513, 5.912, 4.166]], "O": [[1.758, 8.267, 1.969], [9.913, 6.772, 6.43], [3.899, 0.32, 10.049], [2.742, 0.516, 3.273], [0.213, 8.952, 7.853], [8.716, 3.462, 4.026], [1.929, 4.653, 0.699], [3.108, 3.024, 4.21], [0.035, 9.02, 5.186], [1.089, 5.136, 3.056], [6.92, 2.414, 5.653], [2.254, 5.154, 5.696], [3.673, 2.219, 1.53], [3.209, 7.031, 4.015], [5.985, 9.259, 2.836], [7.104, 4.355, 0.239], [2.032, 2.834, 6.743], [7.482, 1.953, 1.444], [9.763, 3.942, 1.316], [0.429, 6.876, 9.448], [5.668, 9.011, 5.412], [5.045, 5.32, 1.882], [4.313, 7.432, 0.672], [7.678, 5.687, 2.58], [7.051, 0.177, 6.963], [1.996, 7.68, 6.343], [2.553, 0.461, 7.786], [9.84, 9.77, 2.733], [6.084, 4.186, 4.006], [5.927, 6.83, 3.967], [4.787, 9.377, 7.904], [8.598, 0.581, 4.706], [8.176, 2.254, 9.342], [1.235, 2.569, 2.393], [3.722, 5.401, 8.766], [0.529, 2.156, 8.748], [2.987, 2.588, 9.25], [9.517, 4.293, 8.292], [8.051, 8.36, 4.281], [4.339, 6.514, 6.442], [9.71, 7.228, 1.939], [9.121, 1.888, 6.938], [7.068, 7.988, 7.401], [4.369, 3.918, 6.522], [6.107, 5.289, 8.125], [7.461, 6.759, 9.983], [0.114, 9.234, 0.198], [7.852, 5.055, 5.778], [2.415, 8.705, 9.233], [5.552, 2.366, 10.007]], "Sc": [[8.583, 5.762, 0.819], [5.604, 6.013, 10.213]], "Si": [[2.737, 2.037, 2.922], [0.907, 4.117, 1.828], [4.671, 5.266, 7.448], [7.896, 1.228, 6.115], [9.203, 9.499, 4.236], [7.089, 2.76, 0.11], [9.36, 2.686, 8.34], [3.001, 6.666, 5.534], [6.366, 8.376, 4.091], [0.781, 8.446, 9.303], [4.049, 1.96, 10.337], [6.133, 5.5, 3.051], [2.993, 3.683, 5.692], [3.462, 9.814, 8.686], [0.2, 8.569, 1.714], [0.434, 8.105, 6.48], [7.366, 3.785, 4.914], [2.006, 1.93, 8.095], [6.142, 9.172, 6.959]], "Y": [[8.066, 6.171, 7.762], [9.189, 1.991, 2.562], [2.957, 6.273, 2.006]]}}, "run_times": ["a learned potential's quench at 7 K/ps in LAMMPS, 4 melts to a run, 4 runs (401 atoms): 4,304 to 4,584 s each on 4 vCPUs (AMD EPYC).", "a learned potential's quench of 6 small cells in LAMMPS (77 atoms): 239 s on 4 vCPUs (AMD EPYC).", "r²SCAN relaxation, 6 runs (77 to 82 atoms): 22 to 65 s each on 16 vCPUs (AMD EPYC).", "r²SCAN single point, 6 runs (77 to 82 atoms): 7 to 12 s each on 16 vCPUs (AMD EPYC, Intel Xeon).", "HSE06 single point, 6 runs (77 to 82 atoms): 19 to 25 s each on 16 vCPUs (AMD EPYC, Intel Xeon)."]}